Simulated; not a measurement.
{"subject": "Diffusion of Cl along the Σ13 (510)[001] symmetric tilt boundary of Mo (bcc)", "series": ["Solutes and the host's own atoms diffusing along the Σ13 (510)[001] symmetric tilt boundary of Mo (bcc), in which the moving element changes", "Diffusion of Cl along grain boundaries of Mo (bcc), in which the boundary changes", "Diffusion of Cl along the Σ13 (510)[001] symmetric tilt boundary of metals, in which the host changes"], "method": "Plane-wave PAW r²SCAN, at a cutoff of 450 eV, with no spin–orbit coupling, zero-point energy, tunnelling or entropy. The periodic cell has 126 sites and one defect, 9.3 Å from its images. Its size is fixed, as are the atoms at its second boundary, 13.2 Å away. The perfect crystal's cell has 128 sites, and meshes that are about as dense. A learned potential proposed the defect's forms and the hops between them, some of several atoms at once, within about 4.5 Å of the boundary. An optimiser of ours then relaxed on r²SCAN's forces the forms that might be lowest, and the forms and saddles of the lowest routes, aiming at 0.03 eV/Å, on 6 k-points and with a Gaussian smearing of 0.25 eV. Those runs had no spin. Hops in which atoms pass from site to site in a ring round the cell were left out. Each relaxed hop was traced from end to end, in steps that move no atom by more than about 1 Å, so a short one may have no points but its ends and its top. No frequencies were calculated. Each energy is a single point on 30 k-points, with a search for lower electronic states, extrapolated from a smearing of 0.15 eV. There the program solves a few k-points and interpolates to the rest, and the search's trials take a coarser mesh. The other methods are such single points on r²SCAN's deciding structures, on 30 k-points, scaled to their own volume of Mo: PBEsol (390 eV, lengths × 0.9932) and RPBE (390 eV, lengths × 1.008). Lengths, charges and moments are r²SCAN's. A route is a chain of hops that carries Cl on without end, at least partly along the named direction, and its migration barrier is its highest point over that defect's lowest form. A guest and its vacancy or extra atom travel together, within about half the cell's width, so routes on which they part are left out. Each activation energy counts from the lowest state in its own cell, so where the boundary binds the mover it can have a higher one than the crystal and still carry more. An activation energy adds the cost of forming that defect from the lowest state of Cl in the same cell, with the host's atoms taken from or given to the perfect crystal.", "known_errors": "In random cases without a gap, a second search, twice as hard and on another potential, changed the easiest direction's value by 0.03 eV on average (2% of the mean value), and by over 0.1 eV in 4 of 32, and the other direction's by 0.02 eV on average (1% of the mean value), and by over 0.1 eV in 3 of 32. In tests, mostly of metals' grain boundaries, a new search in a cell of about twice the area changed the easiest direction's value by 0.15 eV on average (8% of the mean value), and by over 0.1 eV in 7 of 12, and the other direction's by 0.13 eV on average (6% of the mean value), and by over 0.1 eV in 3 of 11. One ordered boundary or interface at 0 K isn't a real one, which is more disordered and has many routes.", "lab_check": "This sort missed its lab check, of activation energies in metals. Differences between guests in one metal were off by 0.41 eV, or 148% of their measured size. Differences between metals' self-diffusion were off by 0.50 eV, or 54% of their measured size. Most guests' measurements are of the triple product, which includes segregation, and were compared with the route's top over the guest in the perfect crystal. The median of three of our higher-energy boundaries stood for a polycrystal. Each was taken in its easiest direction, though a real polycrystal needs the harder ones too.", "clean_boundary": {"method": "r²SCAN", "crystal": "bcc", "sigma": 13, "disorientation_deg": 22.62, "energy_J_m2": 1.951, "excess_volume_A": 0.21, "work_of_separation_J_m2": 4.9, "roomiest_hole_radius_A": 2.31, "roomiest_hole_radius_in_the_bulk_A": 1.76, "repeat_in_coincidence_cells": 1, "found_by": "A search of 3,068 trials on interatomic potentials, ranked by the learned PET-MAD, varied the grains' slide, the boundary's number of atoms and its repeat, at the crystal's composition. r²SCAN relaxed the lowest candidates, and this is the lowest of those that ended soundly, or the simplest that ties with it."}, "doubts": ["Some of these results are doubtful; see the notes after them."], "in_the_perfect_crystal": [{"defect": "Cl on a site", "searched": {"PET-MAD": {"starts": 5, "forms": 1}, "r²SCAN": {"forms": 1}}, "forms": [{"form": "A", "Cl": {"neighbours_A": {"Mo": [2.49, 2.49, 2.49, 2.49]}, "next_atom_beyond_those_A": 2.77, "Voronoi_volume_A3": 15.7, "from_the_nearest_Mo_site_A": 0.47, "Bader_charge_e": -0.8}, "over_the_lowest_form_eV": {"r²SCAN": 0.0}}], "lowest_form_over_the_lowest_state_of_Cl_here_eV": {"r²SCAN": 0.0, "PBEsol": 0.0, "RPBE": 0.0}}, {"defect": "Cl in place of Mo, with one Mo vacancy", "not_calculated": "The learned potential put this defect's forms, and any routes that it found, over 1 eV above another's."}, {"defect": "Cl as an interstitial, or on a site beside an interstitial Mo atom", "searched": {"PET-MAD": {"starts": 42, "forms": 2, "paths": 99}, "r²SCAN": {"forms": 2, "paths": 4, "further_tops_looked_at": 4}}, "forms": [{"form": "A", "Cl": {"neighbours_A": {"Mo": [2.17, 2.17, 2.17, 2.17]}, "next_atom_beyond_those_A": 2.86, "Voronoi_volume_A3": 12.3, "from_the_nearest_Mo_site_A": 1.76, "Bader_charge_e": -0.99}, "over_the_lowest_form_eV": {"r²SCAN": 0.0}}], "lowest_form_over_the_lowest_state_of_Cl_here_eV": {"r²SCAN": 2.98, "PBEsol": 3.1, "RPBE": 2.92}, "main_hops": [{"hop": 1, "between_forms": ["A", "A"], "atoms_that_move_A": [["Cl", 1.11]], "Cl_at_the_top": {"neighbours_A": {"Mo": [2.15, 2.15, 2.17, 2.38, 2.4]}, "next_atom_beyond_those_A": 2.9, "Voronoi_volume_A3": 12.5, "Bader_charge_e": -0.99}, "top_over_its_two_ends_eV": {"r²SCAN": [0.09, 0.09]}, "top_over_the_lowest_form_eV": {"r²SCAN": 0.09}}], "lowest_route_in_any_direction": {"hops_in_a_repeat": 3, "repeat_A": 2.74, "highest_hop": 1, "migration_barrier_eV": {"r²SCAN": 0.09, "PBEsol": 0.06, "RPBE": 0.08}}}], "at_the_boundary": [{"defect": "Cl on a site", "searched": {"PET-MAD": {"starts": 24, "forms": 8}, "r²SCAN": {"forms": 1}}, "forms": [{"form": "A", "Cl": {"height_A": 0.81, "neighbours_A": {"Mo": [2.33, 2.34, 2.34, 2.36]}, "next_atom_beyond_those_A": 3.35, "Voronoi_volume_A3": 17.4, "from_the_nearest_Mo_site_A": 1.09, "Bader_charge_e": -0.8}, "over_the_lowest_form_eV": {"r²SCAN": 0.0}}], "lowest_form_over_the_lowest_state_of_Cl_here_eV": {"r²SCAN": 0.0, "PBEsol": 0.0, "RPBE": 0.0}}, {"defect": "Cl in place of Mo, with one Mo vacancy", "not_calculated": "The learned potential put this defect's forms, and any routes that it found, over 1 eV above another's."}, {"defect": "Cl as an interstitial, or on a site beside an interstitial Mo atom", "searched": {"PET-MAD": {"starts": 172, "forms": 53, "paths": 1021}, "r²SCAN": {"forms": 9, "paths": 7, "further_tops_looked_at": 19}}, "forms": [{"form": "A", "Cl": {"height_A": 0.0, "neighbours_A": {"Mo": [2.4, 2.4, 2.42, 2.42, 2.72, 2.73, 2.73, 2.73]}, "next_atom_beyond_those_A": 3.56, "Voronoi_volume_A3": 14.2, "from_the_nearest_Mo_site_A": 2.07, "Bader_charge_e": -0.95}, "over_the_lowest_form_eV": {"r²SCAN": 0.0}}, {"form": "B", "Cl": {"height_A": 0.0, "neighbours_A": {"Mo": [2.4, 2.4, 2.42, 2.42, 2.72, 2.72, 2.73, 2.74]}, "next_atom_beyond_those_A": 3.56, "Voronoi_volume_A3": 14.2, "from_the_nearest_Mo_site_A": 2.07, "Bader_charge_e": -0.95}, "over_the_lowest_form_eV": {"r²SCAN": 0.0}}, {"form": "C", "Cl": {"height_A": 0.75, "neighbours_A": {"Mo": [2.21, 2.24, 2.32, 2.32, 2.6]}, "next_atom_beyond_those_A": 3.41, "Voronoi_volume_A3": 15.7, "from_the_nearest_Mo_site_A": 1.57, "Bader_charge_e": -0.87}, "over_the_lowest_form_eV": {"r²SCAN": 0.83}}, {"form": "D", "Cl": {"height_A": 2.51, "neighbours_A": {"Mo": [2.4, 2.49, 2.5, 2.52, 2.53, 2.57, 2.84, 2.97]}, "next_atom_beyond_those_A": 3.3, "Voronoi_volume_A3": 14.7, "from_the_nearest_Mo_site_A": 1.25, "Bader_charge_e": -0.9}, "Mo_atom_farthest_off_a_site": {"height_A": 0.52, "neighbours_A": {"Mo": [2.39, 2.45, 2.59, 2.73, 2.81, 2.85, 2.86, 2.93, 2.95, 2.99, 3.08]}, "next_atom_beyond_those_A": 3.42, "Voronoi_volume_A3": 15.2, "from_the_nearest_Mo_site_A": 1.61}, "Cl_to_that_A": 5.02, "host_atoms_well_off_their_sites": 3, "over_the_lowest_form_eV": {"r²SCAN": 2.37}}, {"form": "E", "Cl": {"height_A": 1.49, "neighbours_A": {"Mo": [2.4, 2.41, 2.5, 2.51, 2.55, 2.76]}, "next_atom_beyond_those_A": 3.03, "Voronoi_volume_A3": 15.9, "from_the_nearest_Mo_site_A": 0.96, "Bader_charge_e": -0.83}, "Mo_atom_farthest_off_a_site": {"height_A": 0.1, "neighbours_A": {"Mo": [2.46, 2.46, 2.51, 2.52, 2.71, 2.8, 2.89, 2.91]}, "next_atom_beyond_those_A": 3.21, "Voronoi_volume_A3": 15.5, "from_the_nearest_Mo_site_A": 1.83}, "Cl_to_that_A": 4.8, "host_atoms_well_off_their_sites": 1, "over_the_lowest_form_eV": {"r²SCAN": 3.03}}], "lowest_form_over_the_lowest_state_of_Cl_here_eV": {"r²SCAN": 0.23, "PBEsol": 0.13, "RPBE": 0.26}, "main_hops": [{"hop": 1, "between_forms": ["A", "C"], "atoms_that_move_A": [["Cl", 1.74], ["Mo", 0.9]], "Cl_at_the_top": {"height_A": 0.45, "neighbours_A": {"Mo": [2.22, 2.25, 2.32, 2.43]}, "next_atom_beyond_those_A": 2.72, "Voronoi_volume_A3": 15.2, "Bader_charge_e": -0.88}, "top_over_its_two_ends_eV": {"r²SCAN": [1.08, 0.25]}, "top_over_the_lowest_form_eV": {"r²SCAN": 1.08}}, {"hop": 2, "between_forms": ["E", "C"], "atoms_that_move_A": [["Cl", 2.88], ["Mo", 2.15], ["Mo", 1.81]], "Cl_at_the_top": {"height_A": 1.6, "neighbours_A": {"Mo": [2.28, 2.3, 2.36, 2.49, 2.52, 2.73, 2.93]}, "next_atom_beyond_those_A": 3.31, "Voronoi_volume_A3": 14.5, "Bader_charge_e": -0.94}, "top_over_its_two_ends_eV": {"r²SCAN": [0.05, 2.25]}, "top_over_the_lowest_form_eV": {"r²SCAN": 3.07}}, {"hop": 3, "between_forms": ["E", "D"], "atoms_that_move_A": [["Cl", 2.46], ["Mo", 1.82], ["Mo", 1.79], ["Mo", 1.65], ["Mo", 1.59]], "Cl_at_the_top": {"height_A": 1.93, "neighbours_A": {"Mo": [2.36, 2.39, 2.39, 2.4, 2.61]}, "next_atom_beyond_those_A": 3.02, "Voronoi_volume_A3": 14.8, "Bader_charge_e": -0.87}, "top_over_its_two_ends_eV": {"r²SCAN": [0.07, 0.73]}, "top_over_the_lowest_form_eV": {"r²SCAN": 3.1}}], "lowest_route_along_[001]": {"hops_in_a_repeat": 2, "repeat_A": {"[001]": 3.15, "[1-50]": 0.0}, "highest_hop": 1, "migration_barrier_eV": {"r²SCAN": 1.08, "PBEsol": 1.12, "RPBE": 1.0}}, "lowest_route_along_[1-50]": {"hops_in_a_repeat": 5, "repeat_A": {"[001]": 1.57, "[1-50]": 8.03}, "highest_hop": 3, "migration_barrier_eV": {"r²SCAN": 3.1, "PBEsol": 2.99, "RPBE": 2.78}}}], "result": {"in the perfect crystal": {"carried_in_r²SCAN_by": "Cl as an interstitial, or on a site beside an interstitial Mo atom", "activation_energy_eV": {"r²SCAN": 3.07, "PBEsol": 3.16, "RPBE": 2.99}}, "along [001]": {"carried_in_r²SCAN_by": "Cl as an interstitial, or on a site beside an interstitial Mo atom", "activation_energy_eV": {"r²SCAN": 1.31, "PBEsol": 1.25, "RPBE": 1.26}}, "along [1-50]": {"carried_in_r²SCAN_by": "Cl as an interstitial, or on a site beside an interstitial Mo atom", "activation_energy_eV": {"r²SCAN": 3.33, "PBEsol": 3.12, "RPBE": 3.04}}, "segregation_energy_eV_negative_if_bound": {"r²SCAN": -2.56, "PBEsol": -2.24, "RPBE": -2.27}, "easiest_top_over_the_lowest_state_in_the_perfect_crystal_eV": {"r²SCAN": -1.25, "PBEsol": -0.98, "RPBE": -1.0}, "easiest_direction_less_the_perfect_crystal_eV": {"r²SCAN": -1.75, "PBEsol": -1.91, "RPBE": -1.73}, "agreement": "The methods agree on the sign. In r²SCAN, PBEsol and RPBE the activation energy is lower along the boundary. They span 0.18 eV, or 9% of the largest.", "with_the_segregation_energy_counted": {"about": "That difference plus the segregation energy is the change in the activation energy of the flux of Cl, while it's dilute and in equilibrium with the perfect crystal. A strongly bound one soon fills its sites, and then gains less.", "easiest_direction_less_the_perfect_crystal_eV": {"r²SCAN": -4.32, "PBEsol": -4.15, "RPBE": -4.0}, "agreement": "The methods agree on the sign. In r²SCAN, PBEsol and RPBE that flux has a lower activation energy along the boundary. They span 0.32 eV, or 7% of the largest."}, "log10_rates": {"about": "The common logarithm of (kT/h) exp(−E/kT), per second, with that activation energy as E. The prefactor is assumed, and entropies and correlation are left out, so it may be off by a few powers of ten.", "at_100_C": {"easiest direction": {"r²SCAN": -4.8, "PBEsol": -4.0, "RPBE": -4.1, "spread": 0.8}, "perfect crystal": {"r²SCAN": -28.6, "PBEsol": -29.8, "RPBE": -27.5, "spread": 2.3}}, "at_400_C": {"easiest direction": {"r²SCAN": 3.3, "PBEsol": 3.8, "RPBE": 3.7, "spread": 0.5}, "perfect crystal": {"r²SCAN": -9.8, "PBEsol": -10.5, "RPBE": -9.2, "spread": 1.3}}}}, "structures": {"of": "Cl as an interstitial, or on a site beside an interstitial Mo atom, at the boundary, relaxed in r²SCAN", "cell_A": [[4.7262, 8.0329, 0.0], [-4.7262, 8.0329, 0.0], [0.0, 0.0, 26.3832]], "boundary_at_z_A": 13.19, "symbols": "Mo Mo Mo Mo Mo Mo Mo Mo Mo Mo Mo Mo Mo Mo Mo Mo Mo Mo Mo Mo Mo Mo Mo Mo Mo Mo Mo Mo Mo Mo Mo Mo Mo Mo Mo Mo Mo Mo Mo Mo Mo Mo Mo Mo Mo Mo Mo Mo Mo Mo Mo Mo Mo Mo Mo Mo Mo Mo Mo Mo Mo Mo Mo Mo Mo Mo Mo Mo Mo Mo Mo Mo Mo Mo Mo Mo Mo Mo Mo Mo Mo Mo Mo Mo Mo Mo Mo Mo Mo Mo Mo Mo Mo Mo Mo Mo Mo Mo Mo Mo Mo Mo Mo Mo Mo Mo Mo Mo Mo Mo Mo Mo Mo Mo Mo Mo Mo Mo Mo Mo Mo Mo Mo Mo Mo Mo Cl", "lowest_form_A": [[0.0, 6.82, 0.0], [1.58, 1.94, 0.0], [0.0, 3.78, 1.27], [0.0, 0.58, 1.61], [0.0, 0.58, 24.78], [0.0, 3.78, 25.11], [-1.58, 14.86, 0.0], [0.0, 9.97, 0.0], [-1.58, 11.81, 1.27], [-1.58, 8.61, 1.61], [-1.58, 8.61, 24.78], [-1.58, 11.81, 25.11], [1.58, 14.86, 0.0], [3.15, 9.97, 0.0], [1.58, 11.81, 1.27], [1.58, 8.61, 1.61], [1.58, 8.61, 24.78], [1.58, 11.81, 25.11], [1.58, 5.63, 2.18], [1.58, 2.46, 2.96], [0.0, 7.41, 3.43], [0.0, 4.35, 4.15], [0.0, 1.23, 4.71], [1.57, 6.18, 5.3], [1.57, 3.09, 5.96], [1.57, 0.0, 6.55], [0.0, 4.96, 7.18], [-0.0, 1.85, 7.8], [1.57, 6.82, 8.39], [1.57, 3.7, 8.98], [1.57, 0.62, 9.67], [0.0, 5.58, 10.2], [0.01, 2.43, 10.88], [1.58, 7.46, 11.51], [1.57, 4.25, 11.94], [1.57, 1.37, 13.19], [0.02, 6.16, 13.19], [1.59, 4.25, 14.45], [1.58, 7.46, 14.87], [0.02, 2.43, 15.51], [0.01, 5.58, 16.18], [1.58, 0.62, 16.71], [1.58, 3.7, 17.4], [1.58, 6.82, 17.99], [0.0, 1.85, 18.59], [0.01, 4.96, 19.21], [1.58, 0.0, 19.83], [1.58, 3.09, 20.43], [1.58, 6.18, 21.09], [0.0, 1.23, 21.67], [0.0, 4.35, 22.24], [0.0, 7.41, 22.95], [1.58, 2.46, 23.42], [1.58, 5.63, 24.21], [-0.0, 13.66, 2.17], [0.0, 10.49, 2.96], [-1.58, 15.44, 3.43], [-1.58, 12.38, 4.15], [-1.58, 9.26, 4.71], [-0.0, 14.22, 5.3], [-0.0, 11.12, 5.96], [-0.0, 8.03, 6.56], [-1.58, 12.99, 7.17], [-1.58, 9.89, 7.8], [-0.0, 14.84, 8.4], [0.0, 11.73, 8.97], [-0.01, 8.65, 9.67], [-1.58, 13.61, 10.2], [-1.59, 10.46, 10.88], [0.02, 15.5, 11.54], [-0.05, 12.36, 11.89], [-0.45, 9.31, 13.19], [-1.6, 14.2, 13.19], [-0.03, 12.36, 14.5], [0.02, 15.5, 14.85], [-1.58, 10.46, 15.51], [-1.57, 13.61, 16.18], [-0.0, 8.65, 16.71], [0.01, 11.73, 17.41], [0.0, 14.84, 17.98], [-1.57, 9.89, 18.59], [-1.58, 12.99, 19.21], [0.0, 8.03, 19.83], [0.0, 11.12, 20.43], [0.0, 14.22, 21.09], [-1.57, 9.26, 21.67], [-1.57, 12.38, 22.24], [-1.57, 15.44, 22.95], [0.0, 10.49, 23.42], [0.0, 13.66, 24.21], [3.15, 13.66, 2.17], [3.15, 10.49, 2.96], [1.58, 15.44, 3.43], [1.58, 12.38, 4.15], [1.58, 9.25, 4.71], [3.15, 14.22, 5.3], [3.15, 11.12, 5.96], [3.15, 8.03, 6.56], [1.57, 12.99, 7.17], [1.57, 9.89, 7.78], [3.15, 14.84, 8.4], [3.14, 11.73, 8.97], [3.16, 8.65, 9.67], [1.57, 13.62, 10.18], [1.57, 10.44, 10.78], [3.13, 15.5, 11.54], [3.19, 12.36, 11.89], [-1.13, 1.27, 13.19], [1.58, 14.18, 13.19], [3.2, 12.36, 14.5], [3.14, 15.5, 14.84], [1.58, 10.44, 15.61], [1.58, 13.62, 16.2], [3.16, 8.65, 16.71], [3.15, 11.73, 17.41], [3.15, 14.84, 17.98], [1.58, 9.89, 18.6], [1.58, 12.99, 19.22], [3.16, 8.03, 19.82], [3.16, 11.12, 20.43], [3.16, 14.22, 21.09], [1.58, 9.25, 21.67], [1.58, 12.38, 22.24], [1.58, 15.44, 22.95], [3.15, 10.49, 23.42], [3.15, 13.66, 24.21], [1.58, 10.59, 13.19]], "top_of_the_easiest_route_A": [[0.0, 6.82, 0.0], [1.58, 1.94, 0.0], [0.0, 3.78, 1.27], [0.0, 0.58, 1.61], [0.0, 0.58, 24.78], [0.0, 3.78, 25.11], [-1.58, 14.86, 0.0], [0.0, 9.97, 0.0], [-1.58, 11.81, 1.27], [-1.58, 8.61, 1.61], [-1.58, 8.61, 24.78], [-1.58, 11.81, 25.11], [1.58, 14.86, 0.0], [3.15, 9.97, 0.0], [1.58, 11.81, 1.27], [1.58, 8.61, 1.61], [1.58, 8.61, 24.78], [1.58, 11.81, 25.11], [1.58, 5.62, 2.17], [1.58, 2.44, 2.96], [0.01, 7.39, 3.43], [0.02, 4.32, 4.15], [0.02, 1.19, 4.71], [1.6, 6.14, 5.29], [1.6, 3.05, 5.96], [1.6, -0.04, 6.56], [0.03, 4.9, 7.17], [0.03, 1.8, 7.8], [1.6, 6.74, 8.4], [1.61, 3.63, 8.99], [1.62, 0.57, 9.67], [0.04, 5.51, 10.19], [0.06, 2.35, 10.89], [1.59, 7.34, 11.48], [1.61, 4.17, 11.94], [1.59, 1.24, 13.21], [0.03, 6.09, 13.18], [1.51, 4.29, 14.49], [1.56, 7.5, 14.81], [-0.07, 2.45, 15.46], [0.02, 5.72, 16.25], [1.53, 0.69, 16.66], [1.54, 3.74, 17.4], [1.56, 6.88, 18.0], [-0.03, 1.91, 18.57], [-0.02, 5.0, 19.22], [1.55, 0.05, 19.83], [1.56, 3.13, 20.42], [1.56, 6.22, 21.09], [-0.01, 1.25, 21.67], [-0.01, 4.38, 22.24], [-0.01, 7.43, 22.95], [1.57, 2.48, 23.42], [1.57, 5.64, 24.21], [0.0, 13.66, 2.17], [0.01, 10.47, 2.96], [-1.57, 15.42, 3.43], [-1.56, 12.35, 4.15], [-1.56, 9.23, 4.72], [0.02, 14.18, 5.29], [0.02, 11.08, 5.96], [0.03, 7.99, 6.56], [-1.55, 12.93, 7.17], [-1.54, 9.84, 7.82], [0.03, 14.77, 8.38], [0.04, 11.66, 8.99], [0.03, 8.6, 9.69], [-1.54, 13.51, 10.18], [-1.53, 10.39, 10.94], [0.09, 15.34, 11.45], [0.05, 12.22, 11.91], [-0.02, 9.22, 13.19], [-1.58, 14.05, 13.18], [-0.05, 12.37, 14.49], [-0.02, 15.53, 14.8], [-1.62, 10.51, 15.43], [-1.6, 13.66, 16.19], [-0.04, 8.72, 16.7], [-0.04, 11.78, 17.42], [-0.04, 14.91, 17.98], [-1.61, 9.94, 18.56], [-1.6, 13.03, 19.22], [-0.02, 8.08, 19.83], [-0.02, 11.16, 20.43], [-0.02, 14.25, 21.09], [-1.59, 9.29, 21.67], [-1.59, 12.41, 22.24], [-1.58, 15.46, 22.95], [-0.01, 10.51, 23.42], [-0.0, 13.67, 24.21], [3.16, 13.66, 2.17], [3.16, 10.48, 2.96], [1.59, 15.42, 3.43], [1.59, 12.35, 4.15], [1.59, 9.22, 4.71], [3.17, 14.18, 5.3], [3.17, 11.08, 5.96], [3.18, 7.98, 6.55], [1.6, 12.93, 7.17], [1.6, 9.83, 7.81], [3.18, 14.79, 8.41], [3.19, 11.66, 8.98], [3.19, 8.58, 9.64], [1.63, 13.54, 10.18], [1.61, 10.38, 10.87], [3.19, 15.47, 11.57], [3.18, 12.34, 11.88], [-1.43, 0.8, 12.72], [1.56, 14.13, 13.18], [3.18, 12.68, 14.68], [3.14, 15.63, 14.78], [1.48, 10.54, 15.63], [1.51, 13.73, 16.24], [3.12, 8.69, 16.72], [3.12, 11.79, 17.44], [3.12, 14.92, 17.99], [1.54, 9.94, 18.61], [1.55, 13.04, 19.22], [3.13, 8.08, 19.82], [3.13, 11.16, 20.43], [3.14, 14.26, 21.09], [1.56, 9.28, 21.68], [1.56, 12.41, 22.24], [1.57, 15.46, 22.95], [3.14, 10.51, 23.42], [3.14, 13.67, 24.21], [2.65, 10.75, 13.64]]}, "notes_on_the_results": {"doubts": ["For Cl as an interstitial, or on a site beside an interstitial Mo atom, at the boundary: its highest hop along [1-50] moves 5 atoms at once, by 9.3 Å in all, in a cell only 9.3 Å wide, so its barrier may depend on that width."]}, "run_times": ["search for forms and paths on the learned potential PET-MAD, 20 runs (126 to 129 atoms): 2 to 2,077 s each on 8 vCPUs (AMD EPYC, Intel Xeon).", "search for forms and paths on the learned potential PET-MAD, 2 runs (125 to 127 atoms): 5,143 to 5,205 s each on 16 vCPUs (AMD EPYC).", "r²SCAN relaxations of forms, paths and saddles in the DFT code, 48 runs (126 to 129 atoms): 185 to 9,889 s each on 8 vCPUs (AMD EPYC, AMD EPYC 9755, Intel Xeon).", "r²SCAN single point, with a search for lower electronic states, in the DFT code, 9 runs (126 to 127 atoms): 42 to 44 s each on one H100.", "PBEsol stresses of the perfect crystal, for its lattice, in the DFT code (1 atoms): 5 s on 16 vCPUs (AMD EPYC).", "PBEsol single point, with a search for lower electronic states, in the DFT code, 7 runs (126 to 127 atoms): 22 to 27 s each on one H100.", "RPBE stresses of the perfect crystal, for its lattice, in the DFT code (1 atoms): 4 s on 16 vCPUs (AMD EPYC).", "RPBE single point, with a search for lower electronic states, in the DFT code, 7 runs (126 to 127 atoms): 23 to 48 s each on one H100.", "r²SCAN single point, with a search for lower electronic states, in the DFT code (126 atoms): 46 s on one H200.", "r²SCAN single point, with a search for lower electronic states, in the DFT code, 4 runs (128 to 129 atoms): 265 to 464 s each on 16 vCPUs (AMD EPYC, Intel Xeon).", "PBEsol single point, with a search for lower electronic states, in the DFT code, 3 runs (128 to 129 atoms): 278 to 486 s each on 16 vCPUs (Intel Xeon).", "RPBE single point, with a search for lower electronic states, in the DFT code, 3 runs (128 to 129 atoms): 209 to 418 s each on 16 vCPUs (AMD EPYC, Intel Xeon, Intel Xeon 6975P-C).", "PBEsol single point, with a search for lower electronic states, in the DFT code (128 atoms): 24 s on one H200.", "RPBE single point, with a search for lower electronic states, in the DFT code (128 atoms): 18 s on one H200."]}